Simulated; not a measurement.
{"material": "Pm-3m ScPd₃(110) on P-4m2 Si₃Ge(112) [diamond structure (110)]", "family": "metals on semiconductors and insulators", "design": {"substrate": "Si3Ge", "film": "ScPd3", "fit": 1}, "method": "One abrupt interface between two stoichiometric slabs in vacuum, at 0 K, with the film strained to the substrate. Indices are on the axes of each space group's standard setting. Each crystal was relaxed beforehand in r²SCAN+rVV10 in VASP. The learned potential PET-MAD ranked its faces and endings, and with D3 chose the arrangement, and but for magnetic metals and some other magnets set the film's thinning and inner displacements and each slab's far face, which DFT holds as they are. r²SCAN+rVV10 in our DFT code (PAW, 480 eV, dipole correction) relaxed up to 6 Å on each side of the interface, and the same atoms of each slab alone, for up to three pairs of endings. The values are those of the pair with the highest work of separation less the cost of its two cuts, which is the potential's less what the bare slabs gain in DFT. Band edges are those of the unstrained bulk crystals in HSE06, plus any spin–orbit shift from r²SCAN in VASP, lined up by the atoms' potentials in each slab's middle, and followed to the interface along any field there.", "check_against_measurements": {"summary": "The barriers were compared with published measurements on 249 pairs, whatever face was measured and with a pair's two barriers related by its measured gap, and were 0.45 eV off for electrons and 0.53 for holes (root mean square), with the largest misses on wide gaps. Their differences between two substrates under one metal beat predicting none, though for electrons only narrowly without the gaps of over 5 eV, but those between two metals on one substrate didn't: they were 0.44 eV off against 0.38, though 70% of those measured at 0.2 eV or more had the right sign. The works were compared with those of 62 pairs, mostly from liquid drops on ceramics or glass and then raised by 28% (the median by which the solid metals' calculated surface energies exceed their liquids' measured surface tensions), and were 0.76 J/m² too high on average, most of all on nitrides, SiC and diamond, and their differences were worse than predicting none (1.04 against 0.54 J/m²). The dipole is unchecked. Where two metals' barriers were calculated to differ by 0.65 eV or more, the measured difference was typically a third of that, so a ranking of metals is the calculation's, and may not hold in real contacts. The 25 electron barriers that were calculated at 0.6 eV or less, with 1.5 eV or more for holes, were 0.5 eV too low on average. About a fifth of the library was added after this comparison: most of its magnets, ordered alloys and semimetals, every crystal of over 24 atoms, and those with Pr, Nd or a noble gas. Eleven electron barriers with those metals, seven of them Cr's, were then 0.77 eV off, or 0.43 without Cr on BN, which was 2.2 eV too low. Three more were stopped unfinished.", "properties": {"electron barrier": {"bar": "missed, with an error in a change of substrate of 0.63 eV, against a bar of 0.40 and 1.31 for predicting no change", "least_change_taken_as_resolved": "0.65 eV"}, "hole barrier": {"bar": "missed, with an error in a change of substrate of 0.80 eV, against a bar of 0.40 and 1.71 for predicting no change", "least_change_taken_as_resolved": "0.8 eV"}}, "failed": {"a barrier's change between two metals on one substrate": "an error of 0.44 eV, against a bar of 0.40 and 0.38 for predicting no change", "work of separation": "an error in a change of 1.04 J/m², against a bar of 0.45 and 0.54 for predicting no change"}}, "known_limit": "Against measurements of liquid metals on crystals with a gap, this method's works of separation did worse than predicting no change. They are those of ideal, clean faces, and can be many times the measured ones, above all on diamond, SiC and nitrides.", "warnings": ["Si₃Ge is a small ordered cell, which stands for a crystal whose mixed atoms are usually disordered. Its gap and band edges may differ from a random one's by a few tenths of an eV.", "Nothing tests how far the two crystals would react in time, or whether this interface could be grown. Other faces, endings or oxygen contents can give very different values."], "caution": "Some of these results are doubtful; see the notes after them.", "substrate": {"formula": "Si3Ge", "space_group": "P-4m2", "lattice_lengths_A": [3.868, 3.868, 5.496], "face": "(112)", "cells_in_the_ending": 1, "outer_planes_before_relaxing": "Si₃Ge, Si₃Ge at 2.0 Å", "on_the_relaxed_bare_face": "each element's outermost atom lies at a depth of 0.0 Å for Ge and 0.3 Å for Si", "hse06_gap_eV": 0.82, "r2scan_rvv10_gap_without_spin_orbit_coupling_eV": 0.47, "spin_orbit_coupling_included": true, "bare_ionisation_energy_eV": 5.25, "bare_electron_affinity_eV": 4.43}, "film": {"formula": "ScPd3", "space_group": "Pm-3m", "lattice_lengths_A": [3.966, 3.966, 3.966], "face": "(110)", "cells_in_the_ending": 1, "outer_planes_before_relaxing": "Pd₂, ScPd at 1.4 Å, Pd₂ at 2.8 Å", "on_the_relaxed_bare_face": "each element's outermost atom lies at a depth of 0.0 Å for Pd and 1.3 Å for Sc", "note": "The lattice lengths are the unstrained crystal's, and the bare levels the strained film's.", "bare_work_function_eV": 4.51}, "fit": "2 cells of ScPd₃(110) on 1 of Si₃Ge(112), with [1-10] along [1-10], in 42.4 Å² and 92 atoms; the film is strained by −2.2% and −2.5% in the plane and +2.4% along its normal", "values": {"electron_barrier_eV": 0.63, "hole_barrier_eV": 0.2, "work_of_separation_J_per_m2": 3.24, "shortest_distance_across_A": 2.28, "interface_dipole_eV": -0.54}, "standard_errors": {"work_of_separation_J_per_m2": 0.03, "electron_barrier_eV": 0.03, "hole_barrier_eV": 0.03, "interface_dipole_eV": 0.15, "shortest_distance_across_A": 0.02}, "definitions": {"electron_barrier_eV": "The substrate's conduction edge less the Fermi level.", "hole_barrier_eV": "The Fermi level less the substrate's valence edge.", "work_of_separation_J_per_m2": "The energy to part the interface into two relaxed slabs, with the film still strained.", "shortest_distance_across_A": "The shortest distance between an atom of the substrate and one of the film.", "interface_dipole_eV": "How far joining raises the film's levels against the substrate's, from where a common vacuum level puts them.", "standard_errors": "Rough allowances for tied endings, a field in a slab, charge in r²SCAN's bands or a semimetal's gap on the k-mesh. They aren't statistical, and leave out the method's own error."}, "search": ["the learned potential PET-MAD, with D3's dispersion, relaxed 32 placings of 3 pairs of endings, and has a work of separation of 3.31 J/m² for this one", "Si₃Ge ends, before relaxing and in one cell of its face, in Si₃Ge, Si₃Ge at 2.0 Å", "ScPd₃ ends, before relaxing and in one cell of its face, in Pd₂, ScPd at 1.4 Å, Pd₂ at 2.8 Å", "Si₃Ge's indices are on its ordered cell's axes, and its (112) is the (110) face of its parent diamond structure", "the far face of Si₃Ge, away from the interface, is capped with hydrogen, which the count of atoms includes"], "other_endings": ["in the same DFT with ScPd₃ ending in Pd, ScPd at 1.4 Å, Pd₂ at 2.8 Å (the cut goes through a plane of Pd₂, and leaves it partly filled, with Pd), which ranks 0.10 J/m² behind: electron barrier 0.56 eV, hole barrier 0.27 eV, dipole −0.84 eV and work of separation 3.30 J/m², with a bare work function of 4.14 eV for ScPd₃ and Pd–Si nearest across (its joined cell's furthest atom, of Pd, moved 0.23 Å; less sure, for states deep in a bare slab's gap)", "in the same DFT with ScPd₃ ending in ScPd, Pd₂ at 1.4 Å, ScPd at 2.8 Å, which ranks 0.86 J/m² behind: electron barrier 0.58 eV, hole barrier 0.25 eV, dipole −1.25 eV and work of separation 2.38 J/m², with a bare work function of 3.75 eV for ScPd₃ and Pd–Si nearest across (its joined cell's furthest atom, of Ge, moved 0.14 Å; less sure, for states deep in a bare slab's gap)", "another pair of endings ties with the first, in this ranking or in the potential's alone, so its values could have come first"], "bonding": "shortest distance across 2.28 Å (Pd–Si, the film's atom first); contacts within 1.17 times their covalent radii and 0.7 Å of both atoms' shortest: Pd–Si 14.1 per nm² at 2.28–2.47 Å, Pd–Ge 4.7 per nm² at 2.54–2.56 Å", "structure": {"cell_A": [[5.47, 0.0, 0.0], [0.0, 7.754, 0.0], [0.0, 0.0, 50.4]], "symbols": "Si Ge Si Si Si Ge Si Si Si Ge Si Si Si Ge Si Si Si Ge Si Si Si Ge Si Si Si Ge Si Si Si Ge Si Si Si Ge Si Si Si Ge Si Si Si Ge Si Si Si Ge Si Si H H H H Sc Pd Pd Pd Sc Pd Pd Pd Sc Pd Pd Pd Sc Pd Pd Pd Sc Pd Pd Pd Sc Pd Pd Pd Sc Pd Pd Pd Sc Pd Pd Pd Sc Pd Pd Pd Sc Pd Pd Pd", "substrate_atoms": 52, "positions_from_the_learned_potential_A": [[1.41, 3.8, 7.9], [2.72, 5.78, 7.91], [2.72, 1.87, 7.93], [1.35, 7.72, 7.93], [4.11, 1.85, 9.82], [0.01, 3.82, 9.83], [5.47, 7.69, 9.85], [4.1, 5.77, 9.85], [1.37, 7.66, 11.75], [2.73, 1.87, 11.77], [2.74, 5.75, 11.77], [1.37, 3.84, 11.79], [4.1, 5.72, 13.69], [0.0, 7.68, 13.71], [0.0, 3.8, 13.71], [4.1, 1.89, 13.73], [1.37, 3.79, 15.63], [2.74, 5.75, 15.65], [2.74, 1.88, 15.65], [1.37, 7.71, 15.66], [4.1, 1.86, 17.56], [0.0, 3.82, 17.58], [0.0, 7.7, 17.58], [4.1, 5.78, 17.6], [1.37, 7.69, 19.5], [2.74, 1.89, 19.52], [2.74, 5.77, 19.52], [1.37, 3.85, 19.54], [4.1, 5.76, 21.44], [0.0, 7.72, 21.46], [0.0, 3.84, 21.46], [4.1, 1.92, 21.48], [1.37, 3.83, 23.38], [2.74, 5.79, 23.4], [2.74, 1.91, 23.4], [1.37, 7.75, 23.42], [4.12, 1.88, 25.29], [0.01, 3.85, 25.36], [0.01, 7.72, 25.35], [4.12, 5.81, 25.34], [1.37, 7.69, 27.29], [2.71, 1.91, 27.2], [2.72, 5.78, 27.21], [1.36, 3.87, 27.36], [4.0, 5.72, 29.14], [0.03, 7.7, 29.28], [0.05, 3.84, 29.32], [4.02, 1.94, 29.15], [0.53, 3.8, 6.69], [3.62, 5.8, 6.67], [3.58, 1.84, 6.7], [0.48, 7.72, 6.72], [4.03, 7.71, 43.62], [1.29, 7.71, 43.73], [5.39, 1.89, 42.4], [2.66, 1.9, 42.4], [1.29, 7.71, 40.92], [4.03, 7.71, 40.94], [2.66, 1.89, 39.5], [5.4, 1.89, 39.5], [4.03, 7.71, 38.09], [1.29, 7.71, 38.09], [5.39, 1.89, 36.65], [2.66, 1.89, 36.65], [1.29, 7.71, 35.22], [4.03, 7.71, 35.23], [2.66, 1.88, 33.84], [5.38, 1.88, 33.81], [4.04, 7.71, 32.34], [1.29, 7.71, 32.37], [0.08, 1.94, 30.93], [2.69, 1.91, 31.02], [4.03, 3.83, 43.62], [1.29, 3.83, 43.73], [5.39, 5.77, 42.4], [2.66, 5.77, 42.4], [1.29, 3.83, 40.92], [4.03, 3.83, 40.94], [2.66, 5.77, 39.5], [5.4, 5.77, 39.5], [4.03, 3.83, 38.09], [1.29, 3.83, 38.09], [5.39, 5.77, 36.65], [2.66, 5.77, 36.65], [1.29, 3.83, 35.22], [4.03, 3.83, 35.22], [2.66, 5.78, 33.83], [5.38, 5.78, 33.8], [4.04, 3.83, 32.37], [1.3, 3.83, 32.42], [0.07, 5.73, 30.92], [2.69, 5.75, 31.02]], "relaxed_positions_A": [[1.41, 3.8, 7.9], [2.72, 5.78, 7.91], [2.72, 1.87, 7.93], [1.35, 7.72, 7.93], [4.11, 1.85, 9.82], [0.01, 3.82, 9.83], [5.47, 7.69, 9.85], [4.1, 5.77, 9.85], [1.37, 7.66, 11.75], [2.73, 1.87, 11.77], [2.74, 5.75, 11.77], [1.37, 3.84, 11.79], [4.1, 5.72, 13.69], [0.0, 7.68, 13.71], [0.0, 3.8, 13.71], [4.1, 1.89, 13.73], [1.37, 3.79, 15.63], [2.74, 5.75, 15.65], [2.74, 1.88, 15.65], [1.37, 7.71, 15.66], [4.1, 1.86, 17.56], [0.0, 3.82, 17.58], [0.0, 7.7, 17.58], [4.1, 5.78, 17.6], [1.37, 7.69, 19.5], [2.74, 1.89, 19.52], [2.74, 5.77, 19.52], [1.37, 3.85, 19.54], [4.1, 5.76, 21.44], [0.0, 7.72, 21.46], [0.0, 3.84, 21.46], [4.1, 1.92, 21.48], [1.37, 3.83, 23.38], [2.74, 5.79, 23.4], [2.74, 1.91, 23.4], [1.37, 7.75, 23.42], [4.11, 1.89, 25.3], [0.01, 3.84, 25.36], [0.01, 7.72, 25.35], [4.11, 5.8, 25.34], [1.33, 7.69, 27.31], [2.69, 1.9, 27.22], [2.7, 5.78, 27.23], [1.33, 3.87, 27.36], [3.97, 5.7, 29.17], [-0.02, 7.71, 29.3], [0.03, 3.84, 29.34], [3.99, 1.97, 29.18], [0.53, 3.8, 6.69], [3.62, 5.8, 6.67], [3.58, 1.84, 6.7], [0.48, 7.72, 6.72], [4.06, 7.72, 43.66], [1.32, 7.72, 43.76], [5.42, 1.9, 42.43], [2.69, 1.9, 42.44], [1.32, 7.71, 40.95], [4.06, 7.72, 40.97], [2.69, 1.9, 39.54], [5.43, 1.9, 39.54], [4.06, 7.72, 38.12], [1.32, 7.72, 38.12], [5.42, 1.9, 36.68], [2.69, 1.9, 36.68], [1.32, 7.72, 35.28], [4.06, 7.72, 35.26], [2.68, 1.89, 33.87], [5.42, 1.89, 33.82], [4.07, 7.72, 32.43], [1.31, 7.71, 32.39], [0.14, 1.94, 30.91], [2.74, 1.92, 31.09], [4.06, 3.84, 43.66], [1.32, 3.84, 43.76], [5.42, 5.78, 42.43], [2.69, 5.78, 42.44], [1.32, 3.84, 40.95], [4.06, 3.84, 40.97], [2.69, 5.78, 39.54], [5.43, 5.78, 39.54], [4.06, 3.84, 38.12], [1.32, 3.84, 38.12], [5.42, 5.78, 36.68], [2.69, 5.78, 36.68], [1.31, 3.84, 35.29], [4.06, 3.84, 35.25], [2.68, 5.79, 33.87], [5.42, 5.78, 33.82], [4.07, 3.84, 32.45], [1.32, 3.84, 32.43], [0.13, 5.74, 30.9], [2.73, 5.76, 31.09]], "largest_force_eV_per_A": 0.035}, "notes_on_the_results": {"warnings": ["Alone, the slab of Si₃Ge has states deep in its gap, as a face that isn't fully reconstructed does. Its bare levels, the dipole and the work may therefore be far from a real surface's, and so may the line-up where the crystals hardly bond."]}, "run_times": ["structure search with the learned potential PET-MAD and D3 (92 atoms): 217 s on 16 vCPUs (AMD EPYC).", "r²SCAN+rVV10 potentials and edges of a bulk crystal in our DFT code (4 atoms): 4 s on 16 vCPUs (AMD EPYC).", "HSE06 band edges of a bulk crystal in our DFT code (4 atoms): 7 s on 16 vCPUs (AMD EPYC).", "r²SCAN+rVV10 relaxation of a slab in our DFT code, 7 runs (40 to 92 atoms): 46 to 342 s each on 16 vCPUs (Intel Xeon).", "r²SCAN+rVV10 single point of a slab in our DFT code, 7 runs (40 to 92 atoms): 36 to 221 s each on 16 vCPUs (AMD EPYC, Intel Xeon)."]}